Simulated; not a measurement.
{"property": "how strain changes a point defect's energies", "host": "silicon", "formula": "Si", "defect": "Ru on a site of Si", "symbol": "Ru_Si", "method": "Plane-wave PAW DFT, in a supercell of 256 sites with one k-point away from Γ, Gaussian smearing of 0.01 eV and no symmetry, at 0 K and without vibrations, dispersion or spin–orbit coupling. Each charge starts from its own lowest site, structure and spin, which a search of many sites, rebonded shapes and random moves had found in r²SCAN and HSE06, without strain. HSE06 relaxed the atoms to 0.005 eV/Å without strain, and to 0.01 at each strain of the series. DD-r²SCAN and r²SCAN each moved the atoms again, without strain. Each method has its own lattice and elastic constants, and its cutoff's middle is 390 eV in HSE06, 450 eV in DD-r²SCAN and 450 eV in r²SCAN. DD-r²SCAN is a dielectric-dependent global hybrid on r²SCAN, whose 8.5% of exact exchange is the inverse of r²SCAN's optical permittivity. G₀W₀ gives only the slope of the host's gap, on r²SCAN's orbitals and lattice and among 6×6×6 k-points, and warned that its gap or screening isn't converged. Each relaxed cell was searched for lower electronic states. A strained one starts from the unstrained structure and magnetic order, so another form may come lower under strain. Dipoles come from the stress less the perfect supercell's, averaged over the defect's own symmetry.", "known_error": "Against measurements, and as a share of their mean size, HSE06 missed the volumes of 12 dopants in Si, Ge, GaAs and diamond by 20% on average, the pressure shifts of 16 levels in Si, Ge, GaAs and InP by 19%, and the traceless dipoles of 6 defects in Si and diamond by 26%, with every clear sign right. Most of those levels' shifts are largely the band's own. No other host was checked, and so no oxide or nitride.", "definitions": "Strain and stress are positive in tension. The conventional cell's a lies along x and its b in the plane of x and y, and tensors are listed as xx, yy, zz, yz, xz and xy. The elastic dipole is minus the formation energy's slope in the strain, with the atoms' chemical potentials fixed. The relaxation volume is that energy's slope in the pressure, where 1 Å³ is 6.24 meV/GPa. It's the crystal's change of volume at a fixed number of sites. An atom's listed neighbours are only its nearest, and may leave out bonds that are over about a tenth longer. Under biaxial strain the crystal is a film on the named plane with a free face, and under uniaxial stress a bar along the named direction with free sides, both by linear elasticity.", "notes": [], "host_crystal": {"space_group": "Fd-3m", "a_b_c_Å": {"HSE06": [5.439, 5.439, 5.439], "DD-r²SCAN": [5.438, 5.438, 5.438], "r²SCAN": [5.444, 5.444, 5.444]}, "volume_per_atom_Å3": {"HSE06": 20.11, "DD-r²SCAN": 20.1, "r²SCAN": 20.17}, "bulk_modulus_GPa": {"HSE06": 98, "DD-r²SCAN": 99, "r²SCAN": 97}, "elastic_constants_in_HSE06_GPa": {"C11": 169, "C12": 63, "C44": 81}, "band_gap_eV": {"HSE06": 1.14, "DD-r²SCAN": 1.13, "r²SCAN": 0.77}, "gap_under_pressure_meV_per_GPa": {"HSE06": -17.8, "DD-r²SCAN": -17.0, "r²SCAN": -17.7, "G₀W₀": -15.4}}, "states": [{"charge": 0, "net_spin_μB": 0, "structure_in_HSE06": {"point_group_within_0.04_Å": "-43m", "in_words": "One Ru has 4 Si at 2.31 Å, and lies on a site of Si, which in the perfect crystal has 4 neighbours at a mean 2.35 Å.", "nearest_atoms_Å": ["Ru 0.00 0.00 0.00", "Si 1.33 1.33 1.33", "Si 1.33 -1.33 -1.33", "Si -1.33 1.33 -1.33", "Si -1.33 -1.33 1.33"]}, "Bader_charges_and_volumes_in_HSE06": "Ru -1.47 e and 27.2 Å³", "elastic_dipole_eV": {"HSE06": [-1.8, -1.8, -1.8, 0.0, 0.0, 0.0], "DD-r²SCAN": [-1.7, -1.7, -1.7, 0.0, 0.0, 0.0], "r²SCAN": [-1.7, -1.7, -1.7, 0.0, 0.0, 0.0]}, "relaxation_volume_Å3": {"HSE06": -3.0, "DD-r²SCAN": -2.8, "r²SCAN": -2.8}, "slopes_of_the_formation_energy": {"meV_per_%_of_biaxial_strain": {"(0 0 1)": {"HSE06": 23, "DD-r²SCAN": 22, "r²SCAN": 21}}, "meV_per_%_of_strain_under_uniaxial_stress": {"[1 1 0]": {"HSE06": 11, "DD-r²SCAN": 10, "r²SCAN": 10}}}}], "agreement_of_the_methods": "Each of the defect's volumes and slopes has 3 methods. Of the 3 that aren't close to zero, they agree on every sign, and their range is a median 6% of the largest size.", "series_in_HSE06": {"hydrostatic_pressure": {"volume_change_%": [-1.5, 0.0, 1.5], "pressure_GPa": [1.52, 0.0, -1.42], "band_gap_eV": [1.109, 1.136, 1.162], "charge_0": {"change_in_formation_energy_meV": [-28, 0, 27], "mean_distance_from_Ru_to_its_4_nearest_Si_Å": [2.301, 2.31, 2.319]}}, "biaxial_strain_on_(0 0 1)": {"strain_%": [-2.0, -1.0, 0.0, 1.0, 2.0], "stress_GPa": [-3.92, -1.9, 0.0, 1.8, 3.49], "volume_change_per_unit_strain": 1.26, "band_gap_eV": [0.89, 1.015, 1.136, 0.965, 0.799], "charge_0": {"change_in_formation_energy_meV": [-58, -26, 0, 20, 37], "mean_distance_from_Ru_to_its_4_nearest_Si_Å": [2.294, 2.302, 2.31, 2.318, 2.326]}}, "uniaxial_stress_along_[1 1 0]": {"strain_%": [-1.0, 0.0, 1.0], "stress_GPa": [-1.76, 0.0, 1.7], "volume_change_per_unit_strain": 0.59, "band_gap_eV": [1.027, 1.136, 1.048], "charge_0": {"change_in_formation_energy_meV": [-12, 0, 9], "mean_distance_from_Ru_to_its_4_nearest_Si_Å": [2.306, 2.31, 2.314]}}}, "run_times": ["HSE06 relaxation and search for lower states of the perfect supercell, in the DFT code (256 atoms): 30 s on one H200.", "HSE06 relaxation and search for lower states, in the DFT code (256 atoms): 45 s on one H200.", "HSE06 relaxations and searches for lower states under strain of the perfect supercell, in the DFT code, 2 runs (256 atoms): 59 to 105 s each on one H100.", "HSE06 relaxations and searches for lower states under strain of the perfect supercell, in the DFT code (256 atoms): 61 s on one H200.", "HSE06 relaxations and searches for lower states under strain, in the DFT code (256 atoms): 263 s on one H200.", "DD-r²SCAN relaxation and search for lower states of the perfect supercell, in the DFT code (256 atoms): 47 s on one H200.", "DD-r²SCAN relaxation and search for lower states, in the DFT code (256 atoms): 58 s on one H200.", "r²SCAN relaxation and search for lower states of the perfect supercell, in the DFT code (256 atoms): 158 s on 16 vCPUs (AMD EPYC).", "r²SCAN relaxation and search for lower states, in the DFT code (256 atoms): 407 s on 16 vCPUs (AMD EPYC)."]}